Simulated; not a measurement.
{"formula": "MoRh4Pt4", "space_group": "I4/mmm", "property": "Bader charges", "method": {"name": "r²SCAN, with Bader's analysis of the density", "program": "our DFT code", "known_error": "In our tests on over 100 crystals, our DFT code's and VASP's mean charges of an element differed by 0.01 e in the median, and by about 0.3 e at most, in perchlorates, where our DFT code's match a calculation with all the electrons."}, "notes": ["A Bader charge is not an oxidation state: in a salt it's usually smaller, and in an alloy it also counts how the atoms share the space.", "Our own script averages the atoms' charges, and gives any maximum of the density on a bond between two like atoms of a non-metal or metalloid to those atoms.", "Electrons between the atoms, as in an electride, count as an atom's unless the density has a maximum there.", "The values leave out spin–orbit coupling."], "structure": {"cell": {"a": 8.196, "c": 3.893}, "sites": [["Mo", "2a", 0, 0, 0], ["Rh", "8i", 0.3316, 0, 0], ["Pt", "8h", 0.336, 0.336, 0]], "relaxed_in": "r²SCAN", "starting_structure": "a guess, made by putting other elements into another crystal's structure, and relaxing or resizing it with learned potentials"}, "values": {"mean_charges_e": {"Mo": 1.27, "Rh": 0.04, "Pt": -0.36}, "mean_basin_volumes_Å3": {"Mo": 11.8, "Rh": 14.0, "Pt": 15.7}}, "ground_state": {"method": "r²SCAN", "program": "our DFT code", "energy_above_hull_meV_per_atom": 9, "magnetic_order": "none"}, "run_times": {"this_property": ["Our DFT code, r²SCAN single point with Bader charges (9 atoms, 648 k-points): 21 s on 4 vCPUs (AMD EPYC)."]}}